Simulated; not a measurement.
{"film": "amorphous InGaZnO₄ of low density (5.53 g/cm³)", "defect": "one H in an oxygen vacancy", "series": "Single H atoms in oxygen vacancies in amorphous InGaZnO₄ of low density (5.53 g/cm³), from site to site", "method": "Plane-wave PAW DFT in our DFT code, at the one k-point (¼, ¼, ¼) and at the film's own fixed lattice. r²SCAN found the structures, with the middle of a smooth cutoff at 330 eV in the searches and then at 540 eV. HSE06, DD-PBE0 and HISS are single points at those structures, at 510 eV. DD-PBE0 has 1/ε∞ = 0.292 of exact exchange, by the film's calculated ε∞, and HISS is a double range-separated hybrid. An even number of electrons was relaxed without spin, and then tested for a lower magnetic state in r²SCAN, but in the hybrids only at saddles with a narrow gap. \"HSE06, relaxed\" is no single point, but has each structure converged again in HSE06. At each charge DFT relaxed starting structures about the site, and for a full shell that stayed there a learned potential proposed more. The lowest form at the site was taken, which needn't be the lowest in the cell. Where hops were searched, it then settled, step by step, into any lower minimum that it reaches with its electrons kept, either over less than 0.2 eV or, if that minimum is no hop away, by a way no higher than its lowest hop. Values are for the settled form unless they say otherwise. Only forms with the H on metal were searched, and a hydroxyl beside trapped electrons may lie lower. Further electrons count as the defect's if a metal within 4.2 Å of the H has a good share of them, so their trap may be a new bond beside it. Some starts at −1 moved metals or an O by 1 to 3 Å to make room for one, and how fast such a form arises is unknown. The learned potential followed up only the first round of those starts, and only where that gave a new or lower form. A hop moves an O or H by over 1.5 Å to another site, or changes what an H is bonded to. It keeps any trapped electrons at every minimum and saddle on its way, and in r²SCAN has a barrier back of at least 0.15 eV. Its barrier is r²SCAN's highest saddle over the start, with no zero-point energy or correction for images. Where it has several, those within 0.1 eV of that one were tested too, and some lower ones, as where its prefactor is large. Its rate adds the waiting time over any of them that lengthens the wait by a quarter or more in some method. An untested one may still be the slowest. A rate is along that one way, and counts no time in any minimum but the start. A hop's end may fall further. A single hop may be undone, so these aren't the activation energies of diffusion. Climbing-image nudged elastic bands (NEBs) ran towards the likeliest neighbouring minima. A saddle was sought at each hump, and any that converged was relaxed down both sides, until saddles, or NEBs with no hump, joined the two ends, or a few rounds had run. The lowest hops found are given, with each sort of end in turn. Rates are from harmonic transition-state theory with quantum modes and no thermal expansion, times Skodje and Truhlar's tunnelling factor for a parabolic barrier. A prefactor is one saddle's rate divided by exp(−barrier/kT), so it includes the zero-point energy, which the barrier leaves out. Every method's rate has r²SCAN's prefactor, in which any other mode within 15 cm⁻¹ of zero counts as 15. The modes are the whole cell's, at the lower cutoff. Structures and charges are r²SCAN's. In, Ga and Zn count as bonded to O within 2.65, 2.35 and 2.5 Å, and to H within 2.45, 2.2 and 2.25. A bond to O is broken or made if it passes that by 0.15 Å on both sides. Coordinates are in Å from the O, the vacant site, the H or the middle of two H.", "film's_making": "The film is modelled by 8 cubic, periodic and stoichiometric cells of 168 atoms, with no surface and no hydrogen of their own. A learned potential cooled each from a melt, at 10 K/ps from 1,900 to 700 K, in a swollen box that it then released, which left it less dense, with wider voids. r²SCAN relaxed the cells to zero pressure, though a cube keeps a shear stress of about 1 GPa, and aged them: it put a vacancy (neutral, and +2) or a proton at each O, or a hydride beside each metal atom, relaxed, undid that and relaxed again, and kept any form that was over 0.04 eV lower with no O–O or metal–metal bond. A wider search can still find lower ones. A sputtered or ALD film isn't made so, and its structure may differ.", "known_errors": "At 34 sites r²SCAN's search was repeated with twice the effort and another seed. Of their 50 lowest barriers, 37 stayed within 0.05 eV. The rest moved by a median of 24%, and three several-fold, mostly as the defect began in another form. At the full cutoff and with opposite finite differences, 12 hops' r²SCAN prefactors moved by 0.08 of a decade (root mean square; 20%), but the harmonic approximation itself wasn't tested. Converged again in cells eight times as large, in r²SCAN at the lower cutoff, 61 barriers moved by 0.10 eV (root mean square; 12% of their mean), and most where the defect rearranges the film widely. Nine more had saddles whose filled level lay over r²SCAN's conduction edge or within 0.3 eV of it, and at least four of those ionised. Even with their electrons kept at the defect, the nine fell by 25% on average (17% in HSE06 at those structures), and two by over 75%. At the same structures, 31 r²SCAN barriers differed in VASP by 0.05 eV (root mean square; 6%). Against the RPA at the same structures, 36 barriers of defects with H were on average 12% lower in r²SCAN, and 7 to 8% in HSE06 and DD-PBE0, while HISS's scattered by 12%. For 24 of bare vacancies, the root mean square difference was 5% in HSE06 and DD-PBE0, 10% in r²SCAN and 14% in HISS.", "lab_check": "We found no measured barrier or rate that is known to be this defect's, so these values are unchecked. Models of films' anneals and transistors' drift that were built on like calculations have missed their tests against measurements.", "cell": {"atoms": "In24 Ga24 Zn24 O96", "side_Å": 13.19, "film's_density_g/cm³": 5.53}, "site": "cell 8, site 88 (InGa2), an O that was chosen at random, apart from its cell's others", "charges": [{"charge": "+1", "start": {"vacant_O_site_in_the_perfect_film": {"its_metals_(and_how_many_O_each_has)": "Ga at 1.82 Å (4 O), Ga at 1.83 Å (4 O), In at 2.10 Å (5 O)", "Bader_charge_e": -1.33, "electron's_potential_energy_over_the_mean_at_O_eV": -0.23}, "hydrogen_is": "H on metal", "hydrogen": [{"nearest_O_Å": 2.641, "its_metals": "Ga at 1.72 Å (3 O), Ga at 1.72 Å (3 O), In at 2.43 Å (4 O)", "Bader_charge_e": -0.49}]}, "search": "36 relaxations at neighbouring places, 33 NEBs and 40 saddles", "hops": [{"hop": "from H on metal to a hydroxyl", "saddles_on_the_way": 3, "H_moves_Å": [2.37], "film's_change": {"furthest_move": "In by 1.95 Å", "move_over_0.5_Å": "1 In, 1 Zn, 3 O and 1 Ga", "bonds_broken": "1 In–O and 1 Zn–O", "bonds_made": "3 In–O, 1 Ga–O and 1 Zn–O"}, "saddle": {"its_unstable_mode_moves_most": "H", "hydrogen": [{"nearest_O_Å": 1.48, "its_metals": "Ga at 1.85 Å (3 O), Ga at 1.93 Å (3 O)", "Bader_charge_e": -0.08}], "atoms_within_3.5_Å_of_the_moving_H_xyz": "H 0.00 0.00 0.00; O 0.77 0.29 1.23; Ga -1.79 0.36 -0.33; Ga 0.15 -1.15 -1.54; O 1.97 -0.62 -1.44; O -2.25 -0.89 1.00; In -0.79 -0.81 2.46; In 2.51 1.06 0.08; O -1.77 2.01 0.57; O 0.38 -2.94 -1.15; O 1.42 2.18 -1.83; Zn 1.01 1.57 2.80; O -0.57 -0.94 -3.25; O -2.99 0.23 -1.66", "imaginary_wavenumber_cm⁻¹": 1177}, "end": {"hydrogen_is": "a hydroxyl", "hydrogen": [{"nearest_O_Å": 0.984, "next_O_Å": 1.95, "between_those_O_Å": 2.87, "nearest_O's_metals": "Zn at 2.03 Å (4 O), In at 2.27 Å (6 O), In at 2.52 Å (5 O)", "Bader_charge_e": 0.59}], "trapped_electrons": {"of_the_highest_filled_level": "Ga with 3 O has 19% (and gains 0.62 e), Ga with 3 O has 17% (and gains 0.56 e)", "closest_of_those_metals": "Ga–Ga at 2.48 Å, against 3.31 in the perfect film"}}, "end_over_the_start_eV": {"r²SCAN": -0.13, "HSE06": 0.0, "DD-PBE0": 0.1, "HISS": 0.44, "HSE06, relaxed": 0.01}, "barrier_eV": {"r²SCAN": 1.03, "HSE06": 1.27, "DD-PBE0": 1.39, "HISS": 1.79, "HSE06, relaxed": 1.28}, "barrier's_range_across_methods": {"eV": 0.76, "percent_of_their_mean": 56}, "zero-point_change_eV": -0.18, "rates": {"100 °C": {"prefactor_THz": 2200.0, "log10_of_the_rate_per_second": {"r²SCAN": 1.4, "HSE06": -1.7, "DD-PBE0": -3.5, "HISS": -8.8, "HSE06, relaxed": -1.9}, "range_in_decades": 10.3, "H's_rate_over_D's": 3.3}, "250 °C": {"prefactor_THz": 480.0, "log10_of_the_rate_per_second": {"r²SCAN": 4.8, "HSE06": 2.5, "DD-PBE0": 1.3, "HISS": -2.6, "HSE06, relaxed": 2.4}, "range_in_decades": 7.3}, "400 °C": {"prefactor_THz": 260.0, "log10_of_the_rate_per_second": {"r²SCAN": 6.7, "HSE06": 4.9, "DD-PBE0": 4.0, "HISS": 1.0, "HSE06, relaxed": 4.9}, "range_in_decades": 5.7, "H's_rate_over_D's": 1.8}}}, {"hop": "from H on metal to a hydroxyl", "saddles_on_the_way": 1, "H_moves_Å": [2.35], "film's_change": {"furthest_move": "O by 0.74 Å", "move_over_0.5_Å": "1 O and 1 In", "bonds_made": "1 In–O"}, "saddle": {"its_unstable_mode_moves_most": "H", "hydrogen": [{"nearest_O_Å": 1.4, "next_O_Å": 2.64, "between_those_O_Å": 3.49, "nearest_O's_metals": "Ga at 1.96 Å (4 O), In at 2.12 Å (4 O), In at 2.20 Å (5 O)", "its_metals": "Ga at 1.97 Å (3 O), Ga at 2.00 Å (3 O), In at 2.26 Å (4 O)", "Bader_charge_e": -0.02}], "atoms_within_3.5_Å_of_the_moving_H_xyz": "H 0.00 0.00 0.00; O 0.90 1.01 -0.34; Ga -1.62 -0.38 1.06; Ga 0.30 -1.96 -0.30; In 0.85 1.11 1.78; O -0.55 -1.75 -1.90; O 2.11 -1.70 -0.44; O -1.31 1.38 2.11; O -2.88 -0.36 -0.19; Ga 0.27 2.64 -1.23; In 2.52 0.09 -1.50; O -1.43 2.51 -0.65; Zn -2.45 -1.37 -1.80; O 0.98 -0.35 3.17", "imaginary_wavenumber_cm⁻¹": 1320}, "end": {"hydrogen_is": "a hydroxyl", "hydrogen": [{"nearest_O_Å": 0.983, "next_O_Å": 2.15, "between_those_O_Å": 3.04, "nearest_O's_metals": "Ga at 1.96 Å (4 O), In at 2.23 Å (5 O), In at 2.27 Å (5 O)", "Bader_charge_e": 0.6}], "trapped_electrons": {"in_a_bond_whose_level_is_mixed_with_r²SCAN's_highest_valence_state,_or_lies_under_it": "Ga with 3 O (and gains 0.60 e), Ga with 3 O (and gains 0.57 e)", "closest_of_those_metals": "Ga–Ga at 2.59 Å, against 3.31 in the perfect film"}}, "end_over_the_start_eV": {"r²SCAN": 0.08, "HSE06": 0.07, "DD-PBE0": 0.15, "HISS": 0.38, "HSE06, relaxed": 0.06}, "barrier_eV": {"r²SCAN": 1.29, "HSE06": 1.35, "DD-PBE0": 1.43, "HISS": 1.65, "HSE06, relaxed": 1.35}, "barrier's_range_across_methods": {"eV": 0.35, "percent_of_their_mean": 25}, "zero-point_change_eV": -0.1, "rates": {"100 °C": {"prefactor_THz": 920.0, "log10_of_the_rate_per_second": {"r²SCAN": -2.5, "HSE06": -3.3, "DD-PBE0": -4.3, "HISS": -7.3, "HSE06, relaxed": -3.3}, "range_in_decades": 4.8, "H's_rate_over_D's": 4.5}, "250 °C": {"prefactor_THz": 230.0, "log10_of_the_rate_per_second": {"r²SCAN": 1.9, "HSE06": 1.3, "DD-PBE0": 0.6, "HISS": -1.5, "HSE06, relaxed": 1.4}, "range_in_decades": 3.4, "H's_rate_over_D's": 2.3}, "400 °C": {"prefactor_THz": 140.0, "log10_of_the_rate_per_second": {"r²SCAN": 4.5, "HSE06": 4.0, "DD-PBE0": 3.5, "HISS": 1.8, "HSE06, relaxed": 4.1}, "range_in_decades": 2.6, "H's_rate_over_D's": 1.9}}}, {"hop": "H moves among the metals", "saddles_on_the_way": 2, "H_moves_Å": [2.7], "film's_change": {"furthest_move": "O by 2.69 Å", "move_over_0.5_Å": "4 O, 1 Ga, 3 Zn and 1 In", "bonds_broken": "3 In–O and 2 Zn–O", "bonds_made": "2 In–O, 3 Ga–O and 2 Zn–O"}, "saddle": {"its_unstable_mode_moves_most": "In", "hydrogen": [{"nearest_O_Å": 2.296, "its_metals": "Ga at 1.55 Å (3 O)", "Bader_charge_e": -0.38}], "atoms_within_3.5_Å_of_the_moving_O_xyz": "O 0.00 0.00 0.00; Ga -1.74 -0.69 -0.14; In 2.08 -0.51 0.22; In 0.47 1.61 -1.35; O 2.30 1.42 -0.37; O -0.89 2.68 -0.17; O -1.33 -2.50 -0.18; O -2.45 -0.05 -1.73; H -2.75 -0.67 1.04; Ga 0.33 -3.09 0.15; In -1.04 2.29 1.84; O 1.90 -2.53 0.86; O 2.80 -1.32 -1.60; O -0.17 1.24 -3.26", "imaginary_wavenumber_cm⁻¹": 54}, "end": {"hydrogen_is": "H on metal", "hydrogen": [{"nearest_O_Å": 2.62, "its_metals": "In at 1.85 Å (4 O), In at 2.10 Å (4 O)", "Bader_charge_e": -0.41}]}, "end_over_the_start_eV": {"r²SCAN": -0.31, "HSE06": -0.27, "DD-PBE0": -0.26, "HISS": -0.15}, "barrier's_range_across_methods": {"eV": 0.43, "percent_of_their_mean": 23}, "zero-point_change_eV": -0.09, "other_saddles_that_slow_it": [{"over_r²SCAN's_highest_eV": {"r²SCAN": -0.24, "HSE06": -0.22, "DD-PBE0": -0.23, "HISS": -0.27}, "imaginary_wavenumber_cm⁻¹": 78, "zero-point_change_eV": -0.06, "prefactor_THz": {"100 °C": 35.0, "250 °C": 28.0, "400 °C": 25.0}}], "rates": {"100 °C": {"prefactor_THz": 2700.0, "log10_of_the_rate_per_second": {"r²SCAN": -7.2, "HSE06": -9.0, "DD-PBE0": -10.0, "HISS": -13.0, "HSE06, relaxed": -9.1}, "range_in_decades": 5.8, "H's_rate_over_D's": 1.0}, "250 °C": {"prefactor_THz": 2100.0, "log10_of_the_rate_per_second": {"r²SCAN": -0.9, "HSE06": -2.3, "DD-PBE0": -3.0, "HISS": -5.0, "HSE06, relaxed": -2.3}, "range_in_decades": 4.1, "H's_rate_over_D's": 1.0}, "400 °C": {"prefactor_THz": 1900.0, "log10_of_the_rate_per_second": {"r²SCAN": 2.4, "HSE06": 1.3, "DD-PBE0": 0.8, "HISS": -0.7, "HSE06, relaxed": 1.3}, "range_in_decades": 3.1, "H's_rate_over_D's": 1.0}}, "notes": ["At the end, relaxing in HSE06 led to another structure, with a move of 0.8 Å, so that has no value.", "Its prefactor is unusually large, as the modes are much softer at the saddle. The harmonic rate may be too high.", "Its rates, and H's over D's (in r²SCAN), count the other saddle given too, while the barrier and the prefactor beside them are those of r²SCAN's highest alone. A height over it is from single points at both saddles, as the search left them, with spin tested only at a narrow gap. Relaxed HSE06 takes HSE06's."]}]}], "note_on_the_runs": "A run of rough relaxations has up to four, with the time of all and the steps of the longest.", "run_times": ["rough r²SCAN relaxations of a search, in our DFT code, 9 runs (168 atoms): 323 to 889 s each on 8 vCPUs (AMD EPYC).", "rough r²SCAN bands, with their saddles and descents, in our DFT code, 33 runs (168 atoms): 141 to 2,487 s each on 8 vCPUs (AMD EPYC, Intel Xeon).", "r²SCAN saddle search and single point, in our DFT code, 3 runs (168 atoms): 292 to 371 s each on 8 vCPUs (AMD EPYC).", "single points in HSE06, DD-PBE0, HISS, with the search for lower states, in our DFT code, 6 runs (168 atoms): 39 to 50 s each on one H200.", "HSE06 saddle search and single point, in our DFT code, 3 runs (168 atoms): 28 to 31 s each on one H200.", "r²SCAN relaxation and single point, in our DFT code, 3 runs (168 atoms): 272 to 282 s each on 8 vCPUs (AMD EPYC).", "HSE06 relaxation and single point, in our DFT code, 3 runs (168 atoms): 23 to 31 s each on one H200.", "the whole cell's rough r²SCAN force constants, by finite differences, in our DFT code, 4 runs (168 atoms): 165 to 210 s each on one H200.", "the whole cell's rough r²SCAN force constants, by finite differences, in our DFT code (168 atoms): 190 s on one H100.", "single points in r²SCAN, HSE06, DD-PBE0, HISS, with the search for lower states, in our DFT code, 2 runs (168 atoms): 43 to 68 s each on one H100."]}